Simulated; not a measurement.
{"series": "Adsorption of the hydrides of C, N, O and F on bare rutile SnO₂(110)", "what_changes": "the element", "about": "These values are gathered from the members' own records, and the series may have further members that aren't given here. A pair of members is compared in the methods that have both. The methods disagree on it if two put it in opposite orders, each by more than any stated margin, and it's otherwise too close to tell if one is within that margin. Signs are counted likewise. A percentage is null where the mean size is within the margin. Agreement between methods doesn't show that they're right.", "quantities": [{"quantity": "adsorption energy, in eV", "methods_and_checks": ["Plane-wave PAW DFT, with one adsorbate in a periodic slab's cell. A learned potential proposed the poses, r²SCAN+rVV10 relaxed the best, and the other functionals took its lowest structure, which they relaxed again on metals and left as it was elsewhere, so another form may be lower in them. Each value is for the lowest structure found in which the adsorbate stays whole, counted from the clean slab and the free adsorbate, and is negative for binding. A member that reacted in every start, or in effect in its lowest structure, is missing. Reactions weren't searched for and no barrier was calculated, so a member with no remark on a lower product may be only metastable too. Members can also differ in their cell, as each one's coverage shows, and unlike surfaces in their slab's thickness and in how fully they're ended."], "members": [{"member": "CH4", "note": "0.8 per nm²; no bond to the surface", "r²SCAN+rVV10": -0.41, "rev-vdW-DF2": -0.29, "RPBE-D3": -0.25, "HSE06-D3": -0.41, "ωB97M-V": -0.44}, {"member": "NH3", "note": "0.8 per nm²; N bonded to the surface's Sn at 2.22 Å, hydrogen-bonded", "r²SCAN+rVV10": -1.98, "rev-vdW-DF2": -1.74, "RPBE-D3": -1.58, "HSE06-D3": -1.96, "ωB97M-V": -2.01}], "agreement": {"margin": 0.05, "all methods": {"on_each_member's_sign": {"agree": 2, "disagree": 0}, "on_each_pair's_order": {"agree": 1, "disagree": 0}}, "rev-vdW-DF2 against r²SCAN+rVV10": {"on_each_member's_sign": {"agree": 2, "disagree": 0}, "on_each_pair's_order": {"agree": 1, "disagree": 0}, "mean_difference": 0.18, "mean_absolute_difference_as_percent_of_the_mean_size": 15.1, "mean_absolute_difference_in_changes_between_members_as_percent_of_their_mean_size": 7.6}, "RPBE-D3 against r²SCAN+rVV10": {"on_each_member's_sign": {"agree": 2, "disagree": 0}, "on_each_pair's_order": {"agree": 1, "disagree": 0}, "mean_difference": 0.28, "mean_absolute_difference_as_percent_of_the_mean_size": 23.4, "mean_absolute_difference_in_changes_between_members_as_percent_of_their_mean_size": 15.3}, "HSE06-D3 against r²SCAN+rVV10": {"on_each_member's_sign": {"agree": 2, "disagree": 0}, "on_each_pair's_order": {"agree": 1, "disagree": 0}, "mean_difference": 0.01, "mean_absolute_difference_as_percent_of_the_mean_size": 0.8, "mean_absolute_difference_in_changes_between_members_as_percent_of_their_mean_size": 1.3}, "ωB97M-V against r²SCAN+rVV10": {"on_each_member's_sign": {"agree": 2, "disagree": 0}, "on_each_pair's_order": {"agree": 1, "disagree": 0}, "mean_difference": -0.03, "mean_absolute_difference_as_percent_of_the_mean_size": 2.5, "mean_absolute_difference_in_changes_between_members_as_percent_of_their_mean_size": 0.0}}}]}